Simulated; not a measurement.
{"formula": "RaTe2", "space_group": "I4/mcm", "property": "band gap", "method": {"name": "HSE06, without phonons or spin–orbit coupling, but for the values that name the coupling", "program": "dft", "known_error": "In our tests on 150 semiconductors to which it gave 1 to 4 eV, HSE06 missed the measured gap by 0.3 eV on average, and was up to about 1 eV too narrow in ionic ones."}, "notes": ["HSE06's band edges were sought on its k-mesh, at points where the ground state's bands lie at or near their edges, and where its own levels pointed to a narrower gap. So a place that symmetry doesn't fix is usually taken from those bands, and is only rough.", "The change that spin–orbit coupling makes to the gap is from HSE06 made self-consistent with it.", "In our tests on 16 gaps under 4 eV, HSE06 with the coupling was 0.2 eV narrower than measured on average, and it can be 1 eV narrower in an ionic crystal.", "Coordinates of k are in the reciprocal axes of the conventional cell.", "The remaining notes are on the crystal's structure and ground state.", "Nearly all the compounds of Ra from which the hull is built are copies of like elements' compounds, so a missing competing phase is likelier than usual."], "values": {"band_gap_eV": 1.24, "gap_type": "indirect", "valence_top_at": "zone-boundary point k = (0, 0, 1)", "conduction_bottom_at": "near k = (0.27, 0.27, 0)", "least_direct_gap_eV": 1.91, "least_direct_gap_at": "near k = (0.24, 0.24, 0)", "band_gap_with_spin_orbit_eV": 1.17, "least_direct_gap_with_spin_orbit_eV": 1.78}, "structure": {"cell": {"a": 7.326, "c": 9.236}, "sites": [["Ra", "4a", 0, 0, 0.25], ["Te", "8h", 0.1346, 0.6346, 0]], "relaxed_in": "r²SCAN+rVV10", "starting_structure": "a guess, made by putting other elements into another crystal's structure, with its cell estimated from like compounds, by learned potentials and a fit to DFT's volumes"}, "ground_state": {"method": "r²SCAN+rVV10", "program": "dft", "energy_above_hull_meV_per_atom": 9, "band_gap_eV": 0.85, "band_gap_with_spin_orbit_eV": 0.79, "magnetic_order": "none"}, "run_times": {"this_property": ["HSE06 single point with band energies, 2 runs (6 atoms): 13 s (16 k-points, bands at 2 k-points) and 38 s (75 k-points, bands at 5 k-points) on 16 vCPUs (Intel Xeon).", "HSE06+SOC single point with band energies (6 atoms, 16 k-points, bands at 2 k-points): 3.7 min on 32 vCPUs (Intel Xeon).", "Together these used 2.2 vCPU-hours."]}}